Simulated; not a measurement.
{"material": "P4mm PbTiO₃(210) on Fm-3m CsF(100)", "family": "junctions of semiconductors and insulators", "design": {"substrate": "CsF", "film": "PbTiO3", "fit": 1}, "method": "One abrupt interface between two stoichiometric slabs in vacuum, at 0 K, with the film strained to the substrate. Each crystal was relaxed beforehand in r²SCAN+rVV10 in VASP. The learned potential PET-MAD ranked its faces and endings, and with D3 chose the arrangement, and but for a ferromagnet set the film's thinning and inner displacements and each slab's far face, which DFT holds as they are. r²SCAN+rVV10 in our DFT code (PAW, 480 eV, dipole correction) relaxed up to 6 Å on each side of the interface, and the same atoms of each slab alone, for up to three pairs of endings. The values are those of the pair with the highest work of separation less what its two cuts cost in the potential. Band edges are those of the unstrained bulk crystals in HSE06, plus any spin–orbit shift from r²SCAN in VASP, lined up by the atoms' potentials in each slab's middle, and followed to the interface along any field there.", "check_against_measurements": {"summary": "The valence offsets were compared with published measurements on 103 pairs, whatever face was measured, and the conduction offsets on 40, many of them derived from measured gaps. They were 0.91 and 0.93 eV off (root mean square). Half of the valence offsets were within 0.38 eV, but 19 missed by over 1 eV, and the worst by 3.9 eV. Sorted afterwards, those with a face that is said to be made neutral by a partly filled plane, or with a warning of a field, did no better than predicting no change, and those with a gap of over 6 eV were about 1.2 eV off. The work and the dipole are unchecked. About a fifth of the library was added after this comparison: most of its magnets, ordered alloys and semimetals, every crystal of over 24 atoms, and those with Pr, Nd or a noble gas.", "properties": {"valence offset": {"bar": "missed, with a mean error in a change of 0.92 eV, against a bar of 0.35 and 1.76 for predicting no change", "least_change_taken_as_resolved": "0.95 eV"}, "conduction offset": {"bar": "missed, with a mean error in a change of 0.70 eV, against a bar of 0.35 and 1.42 for predicting no change", "least_change_taken_as_resolved": "0.95 eV"}}}, "known_limit": "Where a line on other endings gives only their values, their warnings weren't printed. Such an ending may have a field, charge in its bands, next to no gap or rearranged atoms, as about half of those in a test of junctions did. Our DFT code often warns that a k-mesh, which is shifted off Γ, lacks the crystal's symmetry. For 107 bulk crystals with that warning, the HSE06 gaps were within 0.1 eV of VASP's. Its effect on the slabs is untested.", "warnings": ["Nothing tests whether the two crystals would react, or whether this interface could be grown. Other faces, endings or oxygen contents can give very different values."], "substrate": {"formula": "CsF", "space_group": "Fm-3m", "lattice_lengths_A": [5.951, 5.951, 5.951], "face": "(100)", "cells_in_the_ending": 1, "outer_planes_before_relaxing": "CsF, CsF at 3.0 Å", "hse06_gap_eV": 7.35, "spin_orbit_coupling_included": true, "bare_ionisation_energy_eV": 6.78, "bare_electron_affinity_eV": -0.56}, "film": {"formula": "PbTiO3", "space_group": "P4mm", "lattice_lengths_A": [3.895, 3.895, 4.133], "face": "(210)", "cells_in_the_ending": 1, "outer_planes_before_relaxing": "TiO₂, PbO at 0.9 Å, TiO₂ at 1.7 Å, PbO at 2.6 Å", "hse06_gap_eV": 2.86, "spin_orbit_coupling_included": true, "bare_ionisation_energy_eV": 5.87, "bare_electron_affinity_eV": 3.02}, "fit": "1 cell of PbTiO₃(210) on 2 of CsF(100), with [001] along [011], in 35.4 Å² and 83 atoms; the film is strained by +1.8% and −3.4% in the plane and +0.9% along its normal", "values": {"valence_offset_eV": 2.19, "conduction_offset_eV": -2.3, "work_of_separation_J_per_m2": 1.09, "shortest_distance_across_A": 1.92, "interface_dipole_eV": 1.28, "alignment": "straddling (type I), with the lower conduction edge in PbTiO₃ and the higher valence edge in PbTiO₃"}, "standard_errors": {}, "definitions": {"valence_offset_eV": "The film's valence edge less the substrate's.", "conduction_offset_eV": "The film's conduction edge less the substrate's.", "work_of_separation_J_per_m2": "The energy to part the interface into two relaxed slabs, with the film still strained.", "shortest_distance_across_A": "The shortest distance between an atom of the substrate and one of the film.", "interface_dipole_eV": "How far joining raises the film's levels against the substrate's, from where a common vacuum level puts them."}, "search": ["the learned potential PET-MAD, with D3's dispersion, relaxed 32 placings of 2 pairs of endings, and has a work of separation of 1.11 J/m² for this one", "CsF ends, before relaxing and in one cell of its face, in CsF, CsF at 3.0 Å", "PbTiO₃ ends, before relaxing and in one cell of its face, in TiO₂, PbO at 0.9 Å, TiO₂ at 1.7 Å, PbO at 2.6 Å"], "other_endings": ["in the same DFT with PbTiO₃ ending in PbO, TiO₂ at 0.9 Å, PbO at 1.7 Å, TiO₂ at 2.6 Å, which ranks 0.65 J/m² behind: valence offset +2.22 eV, conduction offset −2.27 eV, dipole +1.49 eV and work of separation 0.44 J/m²"], "bonding": "shortest distance across 1.92 Å (Ti–F, the film's atom first); contacts within 1.17 times their covalent radii and 0.7 Å of both atoms' shortest: Ti–F 2.8 per nm² at 1.92 Å, O–Cs 19.8 per nm² at 3.23–3.50 Å, Pb–Cs 2.8 per nm² at 3.84 Å, Ti–Cs 2.8 per nm² at 3.87 Å", "structure": {"cell_A": [[4.208, 0.0, 0.0], [0.0, 8.416, 0.0], [0.0, 0.0, 53.76]], "symbols": "Cs F Cs F Cs F Cs F Cs F Cs F Cs F Cs F Cs F Cs F Cs F Cs F Cs F Cs F Pb O Ti O O Pb O Ti O O Pb O Ti O O Pb O Ti O O Pb O Ti O O Pb O Ti O O Pb O Ti O O Pb O Ti O O Pb O Ti O O Pb O Ti O O Pb O Ti O O", "substrate_atoms": 28, "positions_from_the_learned_potential_A": [[4.21, 0.0, 7.31], [2.1, 2.1, 7.42], [2.11, 2.11, 10.33], [4.21, 0.01, 10.26], [0.0, 0.0, 13.32], [2.1, 2.1, 13.32], [2.1, 2.1, 16.29], [0.0, 0.0, 16.29], [0.0, 0.0, 19.27], [2.1, 2.1, 19.27], [2.1, 2.14, 22.29], [4.2, 0.06, 22.32], [0.02, 8.26, 25.18], [2.16, 1.77, 26.19], [4.21, 4.21, 7.31], [2.1, 6.31, 7.42], [2.11, 6.32, 10.33], [4.21, 4.22, 10.26], [0.0, 4.21, 13.32], [2.1, 6.31, 13.32], [2.1, 6.31, 16.29], [0.0, 4.21, 16.29], [0.0, 4.21, 19.27], [2.1, 6.31, 19.27], [2.1, 6.21, 22.21], [4.19, 4.12, 22.22], [4.1, 4.57, 26.22], [2.1, 6.31, 25.0], [3.97, 7.62, 46.04], [2.15, 3.02, 46.45], [1.77, 1.78, 45.26], [4.18, 1.49, 45.38], [2.16, 5.85, 45.41], [3.67, 4.15, 45.22], [2.13, 8.34, 44.92], [1.86, 6.67, 43.8], [0.03, 6.86, 43.86], [2.15, 2.59, 43.66], [3.82, 0.91, 42.7], [2.17, 5.16, 42.76], [1.8, 3.49, 41.94], [0.04, 3.45, 41.9], [2.17, 7.71, 41.99], [3.79, 5.99, 41.08], [2.19, 1.78, 41.08], [1.82, 0.1, 40.2], [0.04, 0.1, 40.2], [2.16, 4.31, 40.2], [3.79, 2.62, 39.32], [2.19, 6.83, 39.32], [1.82, 5.15, 38.45], [0.04, 5.15, 38.45], [2.16, 0.94, 38.45], [3.79, 7.67, 37.57], [2.19, 3.47, 37.57], [1.82, 1.78, 36.69], [0.04, 1.78, 36.69], [2.16, 5.99, 36.69], [3.79, 4.3, 35.81], [2.19, 0.1, 35.81], [1.82, 6.83, 34.93], [0.04, 6.83, 34.93], [2.16, 2.62, 34.93], [3.79, 0.94, 34.05], [2.19, 5.15, 34.05], [1.82, 3.46, 33.18], [0.04, 3.47, 33.18], [2.16, 7.67, 33.18], [3.78, 5.97, 32.29], [2.21, 1.78, 32.29], [1.82, 0.1, 31.45], [0.06, 0.11, 31.38], [2.17, 4.28, 31.43], [3.81, 2.79, 30.58], [2.24, 6.84, 30.64], [1.82, 5.27, 29.53], [0.01, 5.22, 29.7], [2.15, 0.87, 29.59], [3.82, 7.59, 28.92], [2.11, 3.55, 28.68], [1.81, 1.9, 28.07], [0.06, 1.73, 27.93], [2.04, 6.27, 28.07]], "relaxed_positions_A": [[4.21, 0.0, 7.31], [2.1, 2.1, 7.42], [2.11, 2.11, 10.33], [4.21, 0.01, 10.26], [0.0, 0.0, 13.32], [2.1, 2.1, 13.32], [2.1, 2.1, 16.29], [0.0, 0.0, 16.29], [0.0, 0.0, 19.27], [2.1, 2.1, 19.27], [2.1, 2.13, 22.28], [4.2, 0.05, 22.3], [0.02, 8.25, 25.17], [2.16, 1.77, 26.17], [4.21, 4.21, 7.31], [2.1, 6.31, 7.42], [2.11, 6.32, 10.33], [4.21, 4.22, 10.26], [0.0, 4.21, 13.32], [2.1, 6.31, 13.32], [2.1, 6.31, 16.29], [0.0, 4.21, 16.29], [0.0, 4.21, 19.27], [2.1, 6.31, 19.27], [2.1, 6.21, 22.21], [4.2, 4.11, 22.21], [4.08, 4.58, 26.25], [2.09, 6.28, 24.99], [3.97, 7.63, 46.04], [2.15, 3.04, 46.44], [1.78, 1.79, 45.26], [4.18, 1.5, 45.37], [2.16, 5.86, 45.41], [3.67, 4.16, 45.21], [2.13, 8.35, 44.91], [1.86, 6.68, 43.8], [0.03, 6.87, 43.85], [2.15, 2.61, 43.66], [3.82, 0.92, 42.69], [2.18, 5.17, 42.75], [1.8, 3.5, 41.94], [0.04, 3.46, 41.9], [2.17, 7.72, 41.99], [3.79, 6.0, 41.08], [2.19, 1.79, 41.08], [1.83, 0.11, 40.2], [0.04, 0.11, 40.2], [2.16, 4.32, 40.2], [3.79, 2.63, 39.32], [2.19, 6.84, 39.32], [1.83, 5.16, 38.44], [0.04, 5.16, 38.44], [2.16, 0.95, 38.44], [3.79, 7.68, 37.56], [2.19, 3.48, 37.56], [1.83, 1.79, 36.68], [0.04, 1.79, 36.68], [2.16, 6.0, 36.68], [3.79, 4.32, 35.81], [2.19, 0.11, 35.81], [1.83, 6.84, 34.93], [0.04, 6.84, 34.93], [2.16, 2.63, 34.93], [3.79, 0.95, 34.05], [2.19, 5.16, 34.05], [1.83, 3.48, 33.17], [0.04, 3.48, 33.17], [2.16, 7.68, 33.17], [3.79, 5.97, 32.29], [2.21, 1.79, 32.28], [1.83, 0.11, 31.45], [0.05, 0.11, 31.37], [2.17, 4.28, 31.43], [3.81, 2.78, 30.58], [2.23, 6.85, 30.64], [1.82, 5.27, 29.52], [0.01, 5.23, 29.69], [2.15, 0.89, 29.59], [3.84, 7.6, 28.93], [2.11, 3.55, 28.67], [1.81, 1.9, 28.06], [0.07, 1.74, 27.92], [2.03, 6.28, 28.07]], "largest_force_eV_per_A": 0.04}, "run_times": ["structure search with the learned potential PET-MAD and D3 (83 atoms): 209 s on 16 vCPUs (AMD EPYC).", "r²SCAN+rVV10 potentials and edges of a bulk crystal in our DFT code, 2 runs (2 to 5 atoms): 4 to 6 s each on 16 vCPUs (AMD EPYC).", "HSE06 band edges of a bulk crystal in our DFT code, 2 runs (2 to 5 atoms): 6 to 10 s each on 16 vCPUs (AMD EPYC).", "r²SCAN+rVV10 relaxation of a slab in our DFT code, 5 runs (28 to 83 atoms): 41 to 118 s each on 16 vCPUs (AMD EPYC, Intel Xeon).", "r²SCAN+rVV10 single point of a slab in our DFT code, 5 runs (28 to 83 atoms): 27 to 153 s each on 16 vCPUs (AMD EPYC, Intel Xeon)."]}